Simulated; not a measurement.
{"property": "segregation of a dopant, solute or vacancy to a planar fault", "host": "NiAl", "host_structure": "B2", "fault": "antiphase boundary on (1 1 2), with a shift of 1/2[1 1 -1]", "guest": "Zr on a site of Ni", "series": ["Guests on sites of Ni at the antiphase boundary on (1 1 2), with a shift of 1/2[1 1 -1] in B2 NiAl"], "definition": "A segregation energy is that of the cell with the guest at a site, less that with it at the reference, 12.3 Å from the fault's middle. A negative one means that the fault binds the guest.", "method": "r²SCAN, with plane waves and PAW, in a fixed periodic cell of 168 sites, in which the faults lie 25 Å apart and the guest 8.1 Å from its images. The learned potential PET-MAD, which knows no charge, relaxed 15 starts, with the guest or its neighbours pushed off each site. r²SCAN relaxed every atom, from each ideal site and from a form off it, keeping each start's symmetry. The plane waves faded out smoothly about a cutoff of 480 eV, with Gaussian smearing of 0.2 eV, and energies are taken to zero width. It was relaxed on 3×3×1 k-points, and its energy is on 9×7×2. The DFT code's search for lower electronic states ran on each final structure, on the coarser mesh, and included magnetic ones. PBEsol and RPBE repeated the main sites as single points on r²SCAN's structures, at 360 and 360 eV. The structures were scaled by 0.999 for PBEsol and 1.018 for RPBE, which brings the pure host to that functional's own volume. There is no spin–orbit coupling, and no vibration or temperature. Neighbours are listed out to 3.03 Å, or to 1.22 times the nearest one's distance if that is more.", "known_errors": "These segregation energies haven't been checked against measurements. Wider or longer cells, or denser k-meshes, moved the energies of ten substitutional solutes in nonmagnetic elemental metals by 0.005 eV (5%) on average, and at most by 0.02. Larger cells weren't tried in compounds. A search with three times the starts and no symmetry changed one of 13 cases drawn at random, none of them an interstitial, by over 0.01 eV. That was Ni in TiN, by 0.06, which can leave its site in several directions. A metal's expansion is an estimate, corrected by the finer mesh's stress and a guessed stiffness, and can differ by 0.05 Å from its relaxed structure's.", "doubts": ["Some of these results are doubtful; see the notes after them."], "segregation_energy_on_the_site_nearest_the_fault's_middle_eV": {"r2SCAN": -1.571, "PBEsol": -1.519, "RPBE": -1.404}, "agreement": "The methods agree on the sign. They span 0.167, or 11% of their mean size.", "sites": [{"height_ang": -0.52, "segregation_energy_eV": {"r2SCAN": -1.571, "PBEsol": -1.519, "RPBE": -1.404}, "r2SCAN": {"without_the_guest": {"neighbours_ang": "2 Al at 2.458, 1 Al at 2.471, 1 Al at 2.496, 1 Ni at 2.552, 1 Al at 2.602, 2 Ni at 2.605, 2 Al at 2.738, 1 Ni at 2.805, 1 Al at 2.982", "bader_charge_e": -1.52}, "neighbours_ang": "1 Ni at 2.558, 2 Ni at 2.599, 1 Al at 2.623, 1 Al at 2.729, 2 Al at 2.746, 1 Al at 2.779, 1 Ni at 2.871, 1 Ni at 2.879, 2 Al at 2.890, 1 Al at 2.931, 1 Ni at 3.045", "move_off_the_site_ang": 0.21, "bader_charge_e": 1.01, "segregation_on_the_coarser_mesh_eV": -1.556}}, {"height_ang": -1.81, "segregation_energy_eV": {"r2SCAN": -0.724, "PBEsol": -0.704, "RPBE": -0.658}, "r2SCAN": {"without_the_guest": {"neighbours_ang": "3 Al at 2.423, 1 Al at 2.448, 2 Al at 2.476, 1 Al at 2.513, 1 Ni at 2.552, 2 Ni at 2.800, 1 Ni at 2.851", "bader_charge_e": -1.92}, "neighbours_ang": "1 Ni at 2.489, 1 Al at 2.660, 2 Al at 2.671, 1 Al at 2.713, 2 Al at 2.747, 2 Ni at 2.802, 1 Al at 2.823, 1 Ni at 2.929, 1 Ni at 2.934, 1 Al at 2.946", "move_off_the_site_ang": 0.35, "segregation_on_the_coarser_mesh_eV": -0.731}}, {"height_ang": -2.9, "segregation_energy_eV": {"r2SCAN": -0.376}, "r2SCAN": {"without_the_guest": {"neighbours_ang": "1 Al at 2.462, 1 Al at 2.468, 2 Al at 2.483, 3 Al at 2.491, 1 Al at 2.513, 2 Ni at 2.800, 1 Ni at 2.805, 1 Ni at 2.880, 2 Ni at 2.900", "bader_charge_e": -1.84}, "neighbours_ang": "1 Ni at 2.621, 1 Al at 2.651, 1 Al at 2.656, 2 Ni at 2.694, 1 Al at 2.719, 4 Al at 2.738, 1 Al at 2.761, 2 Ni at 2.901, 1 Ni at 2.924", "move_off_the_site_ang": 0.12, "segregation_on_the_coarser_mesh_eV": -0.369}}, {"height_ang": -11.11, "segregation_energy_eV": {"r2SCAN": -0.036}, "r2SCAN": {"without_the_guest": {"neighbours_ang": "6 Al at 2.479, 2 Al at 2.482, 5 Ni at 2.864, 1 Ni at 2.869", "bader_charge_e": -1.94}, "neighbours_ang": "2 Al at 2.651, 4 Al at 2.687, 1 Al at 2.690, 1 Al at 2.696, 2 Ni at 2.809, 2 Ni at 2.827, 1 Ni at 2.856, 1 Ni at 2.882", "move_off_the_site_ang": 0.02, "bader_charge_e": 0.85, "segregation_on_the_coarser_mesh_eV": -0.03}}, {"height_ang": -12.29, "role": "the reference", "stands_at_eV": 0.0, "r2SCAN": {"without_the_guest": {"neighbours_ang": "8 Al at 2.480, 6 Ni at 2.864", "bader_charge_e": -1.94}, "neighbours_ang": "2 Al at 2.651, 4 Al at 2.686, 2 Al at 2.692, 4 Ni at 2.818, 2 Ni at 2.867", "move_off_the_site_ang": 0.0, "bader_charge_e": 0.85}}], "relaxation_volume_at_the_reference_from_the_cell's_pressure_r2SCAN_ang3": 16.9, "clean_fault_r2SCAN": {"energy_mJ_per_m2": 826, "expansion_along_the_normal_ang": 0.14, "volume_for_each_site_ang3": 11.81}, "perfect_crystal_r2SCAN": {"space_group": "Pm-3m (221)", "unstrained_cell_to_which_the_indices_refer": {"a_ang": 2.864, "b_ang": 2.864, "c_ang": 2.864, "alpha": 90.0, "beta": 90.0, "gamma": 90.0}, "bulk_modulus_at_fixed_shape_and_sites_GPa": 176}, "structures_r2SCAN": {"about": "The atoms are those nearest the guest, in Å from it, with z along the fault's normal.", "cell_ang": [[8.1, 0.0, 0.0], [0.0, 9.921, 0.0], [-2.025, -2.5, 24.695]], "at_a_height_of_-0.52_ang": ["Zr 0.000 0.000 0.000", "Ni 0.003 -0.814 2.425", "Ni -2.098 1.011 1.150", "Ni 2.105 1.010 1.146", "Al 0.004 2.612 -0.241", "Al -0.006 -2.718 -0.248", "Al 2.132 -0.927 -1.461", "Al -2.127 -0.935 -1.462", "Al 0.004 0.780 -2.667", "Ni -1.967 1.569 -1.383", "Ni 1.973 1.574 -1.384", "Al -2.110 -1.549 1.222", "Al 2.114 -1.551 1.220", "Al 0.003 1.705 2.384", "Ni 0.003 -1.715 -2.516", "Al 0.003 -3.310 2.333", "Al -2.011 0.076 3.515", "Al 2.016 0.076 3.514", "Ni 4.055 -0.282 -0.078", "Ni 0.004 3.255 -2.559", "Ni 2.017 -3.395 -1.420", "Ni -2.020 -3.405 -1.426", "Al -2.077 3.480 1.228", "Al 2.085 3.478 1.227", "Ni -2.033 -0.076 -3.748", "Ni 2.040 -0.075 -3.750"], "at_the_reference": ["Zr 0.000 0.000 0.000", "Al -0.002 -2.651 -0.019", "Al 0.002 2.651 0.019", "Al -2.174 0.917 1.283", "Al 2.174 -0.917 -1.283", "Al -2.175 -0.920 -1.282", "Al 2.175 0.920 1.283", "Al 0.001 0.851 -2.554", "Al -0.001 -0.852 2.554", "Ni -2.002 1.599 -1.171", "Ni 2.003 -1.600 1.171", "Ni -2.004 -1.601 1.170", "Ni 2.004 1.600 -1.170", "Ni 0.000 -1.653 -2.342", "Ni 0.001 1.653 2.342", "Ni 0.000 3.285 -2.362", "Ni 0.001 -3.285 2.362", "Ni -4.050 0.000 0.000", "Ni -2.039 3.356 1.204", "Ni 2.039 -3.357 -1.204", "Ni -2.040 -3.359 -1.205", "Ni 2.041 3.359 1.205", "Ni -2.039 -0.045 -3.573", "Ni 2.040 0.045 3.573", "Ni -2.040 0.044 3.574", "Ni 2.041 -0.045 -3.574"]}, "notes_on_the_results": {"doubts": ["The two farthest sites differ by 0.036 eV, or 2% of the largest energy near the fault, so the reference is that uncertain.", "The guest made whole atomic planes slide, by up to 0.31 Å, which a lone guest couldn't do, so its energy there may be too low."]}, "run_times": ["r²SCAN relaxation of the perfect crystal, in the DFT code (2 atoms): 16 s on 8 vCPUs (AMD EPYC).", "a search of a boundary's structures on the learned potential PET-MAD (42 atoms): 54 s on 16 vCPUs (AMD EPYC).", "r²SCAN relaxation of a fault, with single points of it and of the perfect crystal, in the DFT code (42 atoms): 952 s on 16 vCPUs (AMD EPYC).", "a search of a guest's sites and forms on the learned potential PET-MAD (168 atoms): 78 s on 16 vCPUs (AMD EPYC).", "r²SCAN runs of the wide cell without a guest, in the DFT code, 2 runs (168 atoms): 805 to 986 s each on 16 vCPUs (Intel Xeon 6975P-C, Intel Xeon Platinum 8375C).", "r²SCAN relaxation and single point of a guest at one site, in the DFT code, 10 runs (168 atoms): 781 to 3,353 s each on 32 vCPUs (AMD EPYC, AMD EPYC 9755, Intel Xeon).", "PBEsol search for the perfect crystal's volume, in the DFT code (2 atoms): 5 s on 8 vCPUs (AMD EPYC).", "PBEsol single points on r²SCAN's structures, in the DFT code, 3 runs (168 atoms): 917 to 1,275 s each on 16 vCPUs (Intel Xeon 6975P-C).", "RPBE search for the perfect crystal's volume, in the DFT code (2 atoms): 7 s on 8 vCPUs (AMD EPYC).", "RPBE single points on r²SCAN's structures, in the DFT code, 3 runs (168 atoms): 28 to 29 s each on one H100."]}